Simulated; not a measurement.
{"title": "O dissolved in Ti₂N, between its sites and at its vacancies", "series": ["Light impurities in Ti₂N, at N vacancies", "Light impurities in Ti₂N, at Ti vacancies", "Light impurities in Ti₂N, between the sites", "O in conducting nitrides, at vacancies", "O in conducting nitrides, between the sites"], "method": "Plane-wave PAW DFT in VASP 6.6.1, in a neutral periodic cell of the ideal crystal, of fixed size, with no spin–orbit coupling. The supercells have no spin, though PBEsol tested the guest's main structures for a moment. The learned potentials PET-MAD-S 1.6 and PET-OMat-S 1.0 proposed structures and shaped the optimiser's steps, and give none of the values. r²SCAN relaxed them with quicker settings: a coarse 2×2×2 k-mesh, a smearing of 0.2 eV, a cutoff of 400 eV, and softer PAW datasets, some with fewer semicore shells. Those also gave the guest's force constants, by central differences with the host held still. Its final energies are single points at 500 eV, with the recommended or harder datasets, on a 5×5×5 mesh in the coarse mesh's density (Harris's energy), extrapolated from a smearing of 0.1 eV to none. For those each structure was given any symmetry that it had within 0.1 Å, and stretched to those datasets' lattice, which was relaxed at 800 eV. r²SCAN+rVV10, PBEsol and RPBE gave single points at those structures on the coarse mesh, stretched to each one's own lattice (for r²SCAN+rVV10 only to first order, by the pressure), and take r²SCAN's correction for the mesh and its force constants. Each relaxed its own gases and elements.", "search": "Each potential relaxed the guest from starts all over the crystal and within 2.8 Å of each vacancy, and shook the lowest forms. Forms with a neighbour of another element in the vacancy, and the guest at that neighbour's site, were also sought. r²SCAN screened the unlike low ones by single points, and relaxed the likeliest. A lower form can be missed, and the guest meets no other defect or guest. Twenty random cases were searched again, harder and from another seed but with the same potentials. They gave no lower interstitial, and one trap that was 0.04 eV lower. ", "definitions": "A solution energy is that of putting one guest atom in the crystal, in the lowest form found, and is positive where that costs energy. It's static unless it has the zero-point energies, of the guest and the gas alone. At a vacancy the guest may take the empty site or lie beside it, and the removed atom joins its own pure element (N₂ gas; hexagonal close-packed Ti), so those energies are lower in a crystal that is poor in that element, and the sites are not for one equilibrium. A binding energy is that gained when an interstitial guest meets a vacancy that is already there. A solubility is the guests per host atom in equilibrium with 1 bar of each named gas, for an ideal gas and guests that don't meet. Above about −2 it only says how far the guest's activity must fall for the solution to be dilute, and any compound that the guest forms with the host would cap it. Values at a temperature count the guest's own harmonic vibrations and its equivalent places, but not the host's vibrations, expansion, melting or changes of phase, which can be worth a decade or two. A relaxation volume is the defect's swelling of the crystal at a fixed shape: the rise in the cell's pressure times its volume, over the bulk modulus for an even scaling of the perfect crystal. A free crystal's can differ much where the crystal is anisotropic or its atoms shift under pressure, and a small one even in sign. The strain energy is roughly what the even swelling would release, and hasn't been taken off.", "known_errors": "We found no sound measurement for this sort of guest and host, so these values are unchecked. In tests, a still finer mesh moved solution and binding energies by up to 0.07 eV (6%) in eight cases, harder datasets at 600 eV by up to 0.04 eV (1%) in six, and a self-consistent density moved five solution energies by up to 0.03 eV (1%). Seventeen metals' vacancies were within 3% of a second program's. The fine mesh's own correction can be 0.6 eV (20 to 60%), so the other methods, which borrow it, aren't wholly independent. The cell's size wasn't tested. Relaxation volumes come from the coarse mesh, and were up to 12% off for five interstitials, and probably about 20% for copper's vacancy, though one doubtful test gave 50%.", "host": {"name": "Ti₂N", "structure": "anti-rutile", "space_group": "P4_2/mnm (136)", "r²SCAN lattice constants, Å": [4.943, 4.943, 3.028], "r²SCAN bulk modulus, under a uniform stretch with no relaxation, GPa": 217, "supercell": "96 sites, about 12 Å or more from their images", "formation energy, eV per atom": {"r²SCAN": -1.45, "r²SCAN+rVV10": -1.51, "PBEsol": -1.47, "RPBE": -1.18}, "r²SCAN mean Bader charges, e": {"Ti": 1.01, "N": -2.02}}, "forms": {"as an interstitial": {"solution energy, eV": {"from O₂ gas": {"static": {"r²SCAN": -4.31, "r²SCAN+rVV10": -4.46, "PBEsol": -4.24, "RPBE": -3.47}, "with zero-point energies": {"r²SCAN": -4.28, "r²SCAN+rVV10": -4.44, "PBEsol": -4.21, "RPBE": -3.44}}, "from H₂O, leaving H₂": {"static": {"r²SCAN": -1.82, "r²SCAN+rVV10": -1.98, "PBEsol": -1.6, "RPBE": -1.11}, "with zero-point energies": {"r²SCAN": -2.05, "r²SCAN+rVV10": -2.2, "PBEsol": -1.82, "RPBE": -1.32}}}, "agreement": "r²SCAN, r²SCAN+rVV10, PBEsol and RPBE put the static solution energy from O₂ gas from -4.46 to -3.47 eV, a spread of 23% of r²SCAN's value.", "log₁₀ of the solubility in this form": {"under O₂": {"100 °C": {"r²SCAN": 53.2, "r²SCAN+rVV10": 55.3, "PBEsol": 52.2, "RPBE": 41.9}, "400 °C": {"r²SCAN": 27.4, "r²SCAN+rVV10": 28.5, "PBEsol": 26.8, "RPBE": 21.1}, "800 °C": {"r²SCAN": 15.5, "r²SCAN+rVV10": 16.2, "PBEsol": 15.1, "RPBE": 11.5}}, "under H₂O and H₂": {"100 °C": {"r²SCAN": 24.9, "r²SCAN+rVV10": 27.0, "PBEsol": 21.9, "RPBE": 15.1}, "400 °C": {"r²SCAN": 12.9, "r²SCAN+rVV10": 14.0, "PBEsol": 11.2, "RPBE": 7.4}, "800 °C": {"r²SCAN": 7.4, "r²SCAN+rVV10": 8.1, "PBEsol": 6.3, "RPBE": 4.0}}}, "r²SCAN's lowest form": {"form": "The guest lies 1.78 Å from the nearest site, which is one of Ti.", "guest's nearest atoms' distances, Å": {"Ti": [1.98, 1.98, 2.21, 2.21, 2.21, 2.21], "N": [2.54, 2.54]}, "guest's Bader charge, e": -1.39, "guest's Bader volume, Å³": 9.6, "quanta of the guest's vibrations, meV": [34, 48, 78], "relaxation volume, Å³": 1.7, "strain energy of the fixed cell, eV": 0.0, "atoms around the guest (x y z from it, Å)": "Ti -1.61 1.15 0.00; Ti 1.61 -1.15 0.00; Ti 0.91 1.37 -1.48; Ti -0.91 -1.37 1.48; Ti 0.91 1.37 1.48; Ti -0.91 -1.37 -1.48; N -0.03 2.54 0.00; N 0.03 -2.54 0.00; N -2.47 0.01 -1.51; N 2.47 -0.01 1.51; N 2.47 -0.01 -1.51; N -2.47 0.01 1.51"}}, "at the N vacancy": {"lone vacancy's formation energy, eV": {"r²SCAN": 4.51, "r²SCAN+rVV10": 4.68, "PBEsol": 4.7, "RPBE": 3.74}, "solution energy, with the making of the vacancy, eV": {"from O₂ gas": {"static": {"r²SCAN": -1.49, "r²SCAN+rVV10": -1.48, "PBEsol": -1.39, "RPBE": -1.39}, "with zero-point energies": {"r²SCAN": -1.45, "r²SCAN+rVV10": -1.44, "PBEsol": -1.35, "RPBE": -1.35}}, "from H₂O, leaving H₂": {"static": {"r²SCAN": 1.0, "r²SCAN+rVV10": 1.01, "PBEsol": 1.25, "RPBE": 0.97}, "with zero-point energies": {"r²SCAN": 0.78, "r²SCAN+rVV10": 0.79, "PBEsol": 1.04, "RPBE": 0.77}}}, "binding energy, eV": {"static": {"r²SCAN": 1.69, "r²SCAN+rVV10": 1.7, "PBEsol": 1.86, "RPBE": 1.66}, "with zero-point energies": {"r²SCAN": 1.68, "r²SCAN+rVV10": 1.69, "PBEsol": 1.85, "RPBE": 1.65}}, "agreement": "r²SCAN, r²SCAN+rVV10, PBEsol and RPBE put the static binding energy from 1.66 to 1.86 eV, a spread of 12% of r²SCAN's value.", "log₁₀ of the vacancies per host atom that would trap half of the guests": {"100 °C": {"r²SCAN": -22.8, "r²SCAN+rVV10": -22.9, "PBEsol": -25.0, "RPBE": -22.4}, "400 °C": {"r²SCAN": -12.6, "r²SCAN+rVV10": -12.7, "PBEsol": -13.9, "RPBE": -12.4}, "800 °C": {"r²SCAN": -7.9, "r²SCAN+rVV10": -7.9, "PBEsol": -8.7, "RPBE": -7.8}}, "in r²SCAN": {"form": "The guest is on a site of N, 0.0 Å from its centre.", "guest's nearest atoms' distances, Å": {"Ti": [2.08, 2.08, 2.09, 2.09, 2.09, 2.09]}, "guest's Bader charge, e": -1.51, "guest's Bader volume, Å³": 9.9, "quanta of the guest's vibrations, meV": [56, 60, 60], "relaxation volume, Å³": -0.4, "strain energy of the fixed cell, eV": 0.0, "atoms around the guest (x y z from it, Å)": "Ti 1.47 1.47 0.00; Ti -1.47 -1.47 0.00; Ti 1.02 -1.02 -1.52; Ti -1.02 1.02 -1.52; Ti 1.02 -1.02 1.52; Ti -1.02 1.02 1.52; N 0.00 0.00 -3.03; N 0.00 0.00 3.03"}}, "at the Ti vacancy": {"lone vacancy's formation energy, eV": {"r²SCAN": 3.83, "r²SCAN+rVV10": 3.98, "PBEsol": 4.06, "RPBE": 3.44}, "solution energy, with the making of the vacancy, eV": {"from O₂ gas": {"static": {"r²SCAN": -0.89, "r²SCAN+rVV10": -0.9, "PBEsol": -0.6, "RPBE": -0.48}, "with zero-point energies": {"r²SCAN": -0.87, "r²SCAN+rVV10": -0.87, "PBEsol": -0.57, "RPBE": -0.45}}, "from H₂O, leaving H₂": {"static": {"r²SCAN": 1.59, "r²SCAN+rVV10": 1.59, "PBEsol": 2.04, "RPBE": 1.89}, "with zero-point energies": {"r²SCAN": 1.37, "r²SCAN+rVV10": 1.36, "PBEsol": 1.82, "RPBE": 1.67}}}, "binding energy, eV": {"static": {"r²SCAN": 0.42, "r²SCAN+rVV10": 0.42, "PBEsol": 0.41, "RPBE": 0.45}, "with zero-point energies": {"r²SCAN": 0.42, "r²SCAN+rVV10": 0.42, "PBEsol": 0.42, "RPBE": 0.45}}, "agreement": "r²SCAN, r²SCAN+rVV10, PBEsol and RPBE put the static binding energy from 0.41 to 0.45 eV, a spread of 10% of r²SCAN's value.", "log₁₀ of the vacancies per host atom that would trap half of the guests": {"100 °C": {"r²SCAN": -6.1, "r²SCAN+rVV10": -6.1, "PBEsol": -6.1, "RPBE": -6.5}, "400 °C": {"r²SCAN": -3.6, "r²SCAN+rVV10": -3.6, "PBEsol": -3.5, "RPBE": -3.8}, "800 °C": {"r²SCAN": -2.4, "r²SCAN+rVV10": -2.4, "PBEsol": -2.4, "RPBE": -2.6}}, "in r²SCAN": {"form": "The guest lies 1.75 Å from the nearest site, which is one of Ti. Site with no atom of its own within 0.7 Å: Ti (1.8 Å from the guest).", "guest's nearest atoms' distances, Å": {"Ti": [1.99, 2.13, 2.13, 2.15, 2.15], "N": [2.54, 2.57]}, "guest's Bader charge, e": -1.33, "guest's Bader volume, Å³": 10.7, "quanta of the guest's vibrations, meV": [41, 54, 64], "relaxation volume, Å³": -2.3, "strain energy of the fixed cell, eV": 0.0, "atoms around the guest (x y z from it, Å)": "Ti -1.63 1.14 0.00; Ti -0.88 -1.33 -1.42; Ti -0.88 -1.33 1.42; Ti 0.89 1.32 1.45; Ti 0.89 1.32 -1.45; N -0.05 2.54 0.00; N 0.00 -2.57 0.00; N -2.48 0.01 1.52; N -2.48 0.01 -1.52; N 2.47 0.00 -1.56; N 2.47 0.00 1.56"}}}, "run_times": ["a perfect crystal, relaxed in r²SCAN in VASP, 3 runs (2 to 6 atoms): 251 to 733 s each on 32 vCPUs (AMD EPYC).", "a perfect crystal, relaxed in PBEsol in VASP, 2 runs (2 to 6 atoms): 151 to 274 s each on 32 vCPUs (AMD EPYC).", "a perfect crystal, relaxed in RPBE in VASP, 2 runs (2 to 6 atoms): 138 to 356 s each on 32 vCPUs (AMD EPYC).", "a perfect crystal, relaxed in r²SCAN+rVV10 in VASP, 2 runs (2 to 6 atoms): 262 to 599 s each on 32 vCPUs (AMD EPYC).", "a reference gas, relaxed in r²SCAN in VASP, with its vibrations, 4 runs (2 to 3 atoms): 197 to 478 s each on 16 vCPUs (AMD EPYC).", "a reference gas, relaxed in PBEsol in VASP, with its vibrations, 4 runs (2 to 3 atoms): 131 to 297 s each on 16 vCPUs (AMD EPYC, Intel Xeon).", "a reference gas, relaxed in RPBE in VASP, with its vibrations, 4 runs (2 to 3 atoms): 90 to 297 s each on 16 vCPUs (AMD EPYC, Intel Xeon).", "a reference gas, relaxed in r²SCAN+rVV10 in VASP, with its vibrations, 4 runs (2 to 3 atoms): 550 to 1,448 s each on 16 vCPUs (AMD EPYC).", "single points in r²SCAN and r²SCAN+rVV10 in VASP, with Bader charges by critic2, and r²SCAN's levels on the fine mesh, 9 runs (95 to 97 atoms): 2,904 to 9,146 s each on 32 vCPUs (AMD EPYC, Intel Xeon).", "a PBEsol single point in VASP, on the coarse mesh, 9 runs (95 to 97 atoms): 456 to 935 s each on 16 vCPUs (AMD EPYC, Intel Xeon).", "a RPBE single point in VASP, on the coarse mesh, 9 runs (95 to 97 atoms): 633 to 1,990 s each on 16 vCPUs (AMD EPYC, Intel Xeon).", "a search for forms and paths with the learned potential PET-MAD-S 1.6, which only proposes structures (97 atoms): 1,005 s on 8 vCPUs (AMD EPYC).", "a search for forms and paths with the learned potential PET-OMat-S 1.0, which only proposes structures (97 atoms): 979 s on 8 vCPUs (AMD EPYC).", "the choice of the next runs, with any further paths from the learned potential PET-MAD-S 1.6, 6 runs: 2 to 5 s each on 4 vCPUs (AMD EPYC, Intel Xeon).", "a r²SCAN single point in VASP, to screen a proposed structure, 50 runs (95 to 97 atoms): 459 to 1,816 s each on 16 vCPUs (AMD EPYC, Intel Xeon).", "a r²SCAN relaxation in VASP, with the guest's force constants, 4 runs (96 to 97 atoms): 1,389 to 2,306 s each on 32 vCPUs (AMD EPYC, Intel Xeon).", "a r²SCAN search for a saddle in VASP, with the guest's force constants and a descent to its ends, 6 runs (97 atoms): 1,149 to 7,178 s each on 32 vCPUs (AMD EPYC).", "PBEsol single points in VASP, with and without spin, 4 runs (96 to 97 atoms): 1,225 to 1,635 s each on 16 vCPUs (AMD EPYC, Intel Xeon).", "a search for single sites' forms with the learned potential PET-MAD-S 1.6, which only proposes structures, 2 runs (95 atoms): 283 to 437 s each on 4 vCPUs (AMD EPYC, Intel Xeon).", "a search for single sites' forms with the learned potential PET-OMat-S 1.0, which only proposes structures, 2 runs (95 atoms): 299 to 453 s each on 4 vCPUs (AMD EPYC).", "a r²SCAN relaxation in VASP, 2 runs (95 atoms): 684 to 1,169 s each on 32 vCPUs (AMD EPYC, Intel Xeon).", "a search for the guest's forms at a vacancy with the learned potential PET-MAD-S 1.6, which only proposes structures, 4 runs (96 atoms): 144 to 308 s each on 8 vCPUs (AMD EPYC).", "a search for the guest's forms at a vacancy with the learned potential PET-OMat-S 1.0, which only proposes structures, 2 runs (96 atoms): 148 to 179 s each on 8 vCPUs (AMD EPYC)."]}